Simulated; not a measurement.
{"material": "P6₃/mmc Ti₃AlC₂(0001) on Pnma GdAlO₃(110)", "family": "metals on semiconductors and insulators", "design": {"substrate": "GdAlO3", "film": "Ti3AlC2", "fit": 1}, "method": "One abrupt interface between two stoichiometric slabs in vacuum, at 0 K, with the film strained to the substrate. Indices are on the axes of each space group's standard setting. Each crystal was relaxed beforehand in r²SCAN+rVV10 in VASP. The learned potential PET-MAD ranked its faces and endings, and with D3 chose the arrangement, and but for magnetic metals and some other magnets set the film's thinning and inner displacements and each slab's far face, which DFT holds as they are. r²SCAN+rVV10 in our DFT code (PAW, 480 eV, dipole correction) relaxed up to 6 Å on each side of the interface, and the same atoms of each slab alone, for up to three pairs of endings. The values are those of the pair with the highest work of separation less the cost of its two cuts, which is the potential's less what the bare slabs gain in DFT. Band edges are those of the unstrained bulk crystals in HSE06, plus any spin–orbit shift from r²SCAN in VASP, lined up by the atoms' potentials in each slab's middle, and followed to the interface along any field there.", "check_against_measurements": {"summary": "The barriers were compared with published measurements on 249 pairs, whatever face was measured and with a pair's two barriers related by its measured gap, and were 0.45 eV off for electrons and 0.53 for holes (root mean square), with the largest misses on wide gaps. Their differences between two substrates under one metal beat predicting none, though for electrons only narrowly without the gaps of over 5 eV, but those between two metals on one substrate didn't: they were 0.44 eV off against 0.38, though 70% of those measured at 0.2 eV or more had the right sign. The works were compared with those of 62 pairs, mostly from liquid drops on ceramics or glass and then raised by 28% (the median by which the solid metals' calculated surface energies exceed their liquids' measured surface tensions), and were 0.76 J/m² too high on average, most of all on nitrides, SiC and diamond, and their differences were worse than predicting none (1.04 against 0.54 J/m²). The dipole is unchecked. Where two metals' barriers were calculated to differ by 0.65 eV or more, the measured difference was typically a third of that, so a ranking of metals is the calculation's, and may not hold in real contacts. The 25 electron barriers that were calculated at 0.6 eV or less, with 1.5 eV or more for holes, were 0.5 eV too low on average. About a fifth of the library was added after this comparison: most of its magnets, ordered alloys and semimetals, every crystal of over 24 atoms, and those with Pr, Nd or a noble gas. Eleven electron barriers with those metals, seven of them Cr's, were then 0.77 eV off, or 0.43 without Cr on BN, which was 2.2 eV too low. Three more were stopped unfinished.", "properties": {"electron barrier": {"bar": "missed, with an error in a change of substrate of 0.63 eV, against a bar of 0.40 and 1.31 for predicting no change", "least_change_taken_as_resolved": "0.65 eV"}, "hole barrier": {"bar": "missed, with an error in a change of substrate of 0.80 eV, against a bar of 0.40 and 1.71 for predicting no change", "least_change_taken_as_resolved": "0.8 eV"}}, "failed": {"a barrier's change between two metals on one substrate": "an error of 0.44 eV, against a bar of 0.40 and 0.38 for predicting no change", "work of separation": "an error in a change of 1.04 J/m², against a bar of 0.45 and 0.54 for predicting no change"}}, "known_limit": "Against measurements of liquid metals on crystals with a gap, this method's works of separation did worse than predicting no change. They are those of ideal, clean faces, and can be many times the measured ones, above all on diamond, SiC and nitrides. Where our DFT code holds a lanthanide's 4f shell in the core, it uses pslibrary's PAW files with an added f projector. That projector was set by agreement with VASP, so a repeat in VASP isn't wholly independent.", "warnings": ["The 4f electrons of Gd are held in the core, as for a trivalent atom, by pslibrary's PAW files with an added f projector that was set by agreement with VASP.", "Nothing tests how far the two crystals would react in time, or whether this interface could be grown. Other faces, endings or oxygen contents can give very different values."], "caution": "Some of these results are doubtful; see the notes after them.", "substrate": {"formula": "GdAlO3", "space_group": "Pnma", "lattice_lengths_A": [5.278, 7.403, 5.214], "face": "(110)", "cells_in_the_ending": 1, "outer_planes_before_relaxing": "GdO₂, O at 0.4 Å, Al₂ at 1.1 Å, GdO₂ at 2.0 Å (the cut goes through a plane of Gd₂O₅, and leaves it partly filled, with GdO₂)", "on_the_relaxed_bare_face": "each element's outermost atom lies at a depth of 0.0 Å for O, 0.1 Å for Gd and 1.0 Å for Al", "hse06_gap_eV": 6.84, "r2scan_rvv10_gap_without_spin_orbit_coupling_eV": 5.81, "spin_orbit_coupling_included": true, "bare_ionisation_energy_eV": 7.55, "bare_electron_affinity_eV": 0.71}, "film": {"formula": "Ti3AlC2", "space_group": "P6_3/mmc", "lattice_lengths_A": [3.067, 3.067, 18.604], "face": "(0001)", "cells_in_the_ending": 1, "outer_planes_before_relaxing": "Ti, C at 1.1 Å, Ti at 2.4 Å", "on_the_relaxed_bare_face": "each element's outermost atom lies at a depth of 0.0 Å for Ti, 1.0 Å for C and 7.0 Å for Al", "note": "The lattice lengths are the unstrained crystal's, and the bare levels the strained film's.", "bare_work_function_eV": 4.85}, "fit": "6 cells of Ti₃AlC₂(0001) on 1 of GdAlO₃(110), with [1-100] along [001], in 47.4 Å² and 162 atoms; the film is strained by −1.2% and −1.8% in the plane and +0.9% along its normal", "values": {"electron_barrier_eV": 2.74, "hole_barrier_eV": 4.1, "work_of_separation_J_per_m2": 2.43, "shortest_distance_across_A": 1.98, "interface_dipole_eV": 1.4}, "standard_errors": {}, "definitions": {"electron_barrier_eV": "The substrate's conduction edge less the Fermi level.", "hole_barrier_eV": "The Fermi level less the substrate's valence edge.", "work_of_separation_J_per_m2": "The energy to part the interface into two relaxed slabs, with the film still strained.", "shortest_distance_across_A": "The shortest distance between an atom of the substrate and one of the film.", "interface_dipole_eV": "How far joining raises the film's levels against the substrate's, from where a common vacuum level puts them."}, "search": ["the learned potential PET-MAD, with D3's dispersion, relaxed 64 placings of 4 pairs of endings, and has a work of separation of 2.64 J/m² for this one", "GdAlO₃ ends, before relaxing and in one cell of its face, in GdO₂, O at 0.4 Å, Al₂ at 1.1 Å, GdO₂ at 2.0 Å (the cut goes through a plane of Gd₂O₅, and leaves it partly filled, with GdO₂)", "Ti₃AlC₂ ends, before relaxing and in one cell of its face, in Ti, C at 1.1 Å, Ti at 2.4 Å", "the potential has no spin, and was given Y in place of Gd"], "other_endings": ["in the same DFT with GdAlO₃ ending in GdO₂, O at 0.5 Å, Al₂ at 1.2 Å, GdO₂ at 2.1 Å (the cut goes through a plane of Gd₂O₄, and leaves it partly filled, with GdO₂), which ranks 0.35 J/m² behind: electron barrier 2.64 eV, hole barrier 4.19 eV, dipole +1.63 eV and work of separation 2.12 J/m², with a bare ionisation energy of 7.42 eV for GdAlO₃ and Ti–O nearest across (its joined cell's furthest atom, of O, moved 1.55 Å; less sure, for a rearranged joined cell and the start of a reaction or of mixing)", "in the same DFT with Ti₃AlC₂ ending in Al, Ti at 2.3 Å, which ranks 1.05 J/m² behind: electron barrier 2.82 eV, hole barrier 4.02 eV, dipole +0.84 eV and work of separation 1.41 J/m², with a bare work function of 4.37 eV for Ti₃AlC₂ and Al–O nearest across (its joined cell's furthest atom, of Al, moved 0.69 Å)"], "bonding": "shortest distance across 1.98 Å (Ti–O, the film's atom first); contacts within 1.17 times their covalent radii and 0.7 Å of both atoms' shortest: Ti–O 14.8 per nm² at 1.98–2.47 Å, Ti–Gd 2.1 per nm² at 2.78 Å, Ti–Al 2.1 per nm² at 3.01 Å", "structure": {"cell_A": [[5.214, 0.0, 0.0], [0.0, 9.092, 0.0], [0.0, 0.0, 50.4]], "symbols": "O O Gd O Al Al O Gd O O O O Gd O Al Al O Gd O O O O Gd O Al Al O Gd O O O O Gd O Al Al O Gd O O O O Gd O Al Al O Gd O O O O Gd O Al Al O Gd O O O O Gd O Al Al O Gd O O O O Gd O Al Al O Gd O O O O Gd O Al Al O Gd O O Al Ti C Ti C Ti Al Ti C Ti C Ti Al Ti C Ti C Ti Al Ti C Ti C Ti Al Ti C Ti C Ti Al Ti C Ti C Ti Al Ti C Ti C Ti Al Ti C Ti C Ti Al Ti C Ti C Ti Al Ti C Ti C Ti Al Ti C Ti C Ti Al Ti C Ti C Ti", "substrate_atoms": 90, "positions_from_the_learned_potential_A": [[2.15, 6.43, 6.58], [4.35, 8.2, 6.8], [0.06, 6.23, 6.79], [4.23, 4.19, 6.81], [0.04, 3.31, 7.88], [2.82, 7.65, 7.67], [1.37, 2.19, 8.14], [5.2, 0.27, 8.48], [0.62, 4.81, 8.66], [3.77, 6.53, 8.76], [1.12, 7.44, 8.75], [2.98, 0.07, 8.78], [2.8, 4.57, 8.68], [4.08, 2.55, 9.0], [2.53, 1.66, 9.68], [0.06, 6.21, 9.82], [1.05, 0.78, 10.48], [2.54, 7.87, 10.67], [2.14, 3.25, 10.64], [4.17, 5.0, 10.81], [1.52, 5.87, 10.91], [4.77, 7.63, 10.95], [5.14, 2.98, 11.08], [3.67, 1.04, 11.18], [5.19, 0.1, 11.9], [2.61, 4.67, 11.85], [1.49, 8.29, 12.64], [0.05, 6.28, 12.8], [0.4, 1.66, 12.91], [3.73, 3.53, 12.95], [1.12, 4.24, 12.99], [3.0, 6.11, 13.04], [2.66, 1.48, 13.15], [4.1, 8.56, 13.3], [2.61, 7.66, 14.05], [0.0, 3.11, 14.05], [1.12, 6.76, 14.79], [2.56, 4.75, 14.95], [2.21, 0.12, 15.06], [4.1, 1.99, 15.1], [1.49, 2.7, 15.14], [4.82, 4.57, 15.19], [5.16, 9.04, 15.3], [3.73, 7.03, 15.45], [0.0, 6.13, 16.2], [2.61, 1.58, 16.2], [1.49, 5.23, 16.94], [0.05, 3.21, 17.1], [0.4, 7.68, 17.2], [3.73, 0.46, 17.25], [1.12, 1.17, 17.29], [3.0, 3.04, 17.34], [2.66, 7.51, 17.45], [4.1, 5.5, 17.6], [2.61, 4.6, 18.34], [0.0, 0.05, 18.34], [1.12, 3.7, 19.09], [2.56, 1.68, 19.24], [2.21, 6.15, 19.35], [4.1, 8.02, 19.4], [1.49, 8.73, 19.44], [4.82, 1.51, 19.49], [5.16, 5.98, 19.59], [3.73, 3.96, 19.75], [0.02, 3.07, 20.5], [2.6, 7.6, 20.47], [1.54, 2.16, 21.23], [0.05, 0.21, 21.37], [0.46, 4.66, 21.43], [3.69, 6.43, 21.54], [1.09, 7.25, 21.59], [3.03, 9.07, 21.63], [2.68, 4.38, 21.75], [4.16, 2.44, 21.97], [2.63, 1.52, 22.71], [0.01, 6.05, 22.52], [1.1, 0.62, 23.41], [2.55, 7.78, 23.46], [2.15, 3.08, 23.65], [4.18, 4.81, 23.71], [1.62, 5.66, 23.7], [4.74, 7.48, 23.72], [5.13, 2.71, 24.1], [3.77, 0.8, 24.06], [0.01, 9.0, 24.8], [2.63, 4.39, 24.8], [1.48, 7.93, 25.4], [0.11, 6.08, 25.27], [0.87, 4.06, 25.95], [3.21, 5.57, 26.13], [3.22, 2.38, 43.82], [1.48, 2.38, 41.57], [2.35, 3.9, 40.47], [3.22, 2.38, 39.18], [1.47, 2.38, 37.88], [2.34, 3.9, 36.78], [3.21, 2.38, 34.49], [2.34, 3.89, 32.2], [1.48, 2.37, 31.1], [3.22, 2.36, 29.77], [2.4, 3.85, 28.56], [1.48, 2.45, 27.32], [3.22, 5.41, 43.82], [1.48, 5.41, 41.57], [2.35, 6.93, 40.47], [3.22, 5.41, 39.18], [1.47, 5.41, 37.88], [2.34, 6.93, 36.78], [3.21, 5.41, 34.49], [2.34, 6.93, 32.2], [1.47, 5.41, 31.13], [3.23, 5.39, 29.87], [2.3, 6.95, 28.58], [1.59, 5.32, 27.57], [0.61, 3.9, 43.82], [4.09, 3.9, 41.57], [4.95, 5.41, 40.47], [0.61, 3.9, 39.18], [4.08, 3.9, 37.88], [4.95, 5.41, 36.78], [0.6, 3.9, 34.49], [4.95, 5.41, 32.2], [4.08, 3.88, 31.12], [0.6, 3.88, 29.82], [4.97, 5.41, 28.55], [4.15, 3.93, 27.37], [3.22, 8.44, 43.82], [1.48, 8.44, 41.57], [2.35, 0.86, 40.47], [3.22, 8.44, 39.18], [1.47, 8.44, 37.88], [2.34, 0.87, 36.78], [3.21, 8.44, 34.49], [2.34, 0.86, 32.2], [1.47, 8.45, 31.11], [3.19, 8.48, 29.8], [2.34, 0.86, 28.37], [1.37, 8.41, 27.31], [0.61, 6.93, 43.82], [4.09, 6.93, 41.57], [4.95, 8.44, 40.47], [0.61, 6.93, 39.18], [4.08, 6.93, 37.88], [4.95, 8.44, 36.78], [0.6, 6.93, 34.49], [4.95, 8.44, 32.2], [4.07, 6.93, 31.13], [0.59, 6.93, 29.83], [4.92, 8.46, 28.53], [3.99, 6.9, 27.58], [0.61, 0.87, 43.82], [4.09, 0.87, 41.57], [4.95, 2.38, 40.47], [0.61, 0.87, 39.18], [4.08, 0.87, 37.88], [4.95, 2.38, 36.78], [0.6, 0.87, 34.49], [4.95, 2.38, 32.2], [4.09, 0.87, 31.11], [0.62, 0.88, 29.76], [4.98, 2.38, 28.46], [4.12, 0.87, 27.35]], "relaxed_positions_A": [[2.15, 6.43, 6.58], [4.35, 8.2, 6.8], [0.06, 6.23, 6.79], [4.23, 4.19, 6.81], [0.04, 3.31, 7.88], [2.82, 7.65, 7.67], [1.37, 2.19, 8.14], [5.2, 0.27, 8.48], [0.62, 4.81, 8.66], [3.77, 6.53, 8.76], [1.12, 7.44, 8.75], [2.98, 0.07, 8.78], [2.8, 4.57, 8.68], [4.08, 2.55, 9.0], [2.53, 1.66, 9.68], [0.06, 6.21, 9.82], [1.05, 0.78, 10.48], [2.54, 7.87, 10.67], [2.14, 3.25, 10.64], [4.17, 5.0, 10.81], [1.52, 5.87, 10.91], [4.77, 7.63, 10.95], [5.14, 2.98, 11.08], [3.67, 1.04, 11.18], [5.19, 0.1, 11.9], [2.61, 4.67, 11.85], [1.49, 8.29, 12.64], [0.05, 6.28, 12.8], [0.4, 1.66, 12.91], [3.73, 3.53, 12.95], [1.12, 4.24, 12.99], [3.0, 6.11, 13.04], [2.66, 1.48, 13.15], [4.1, 8.56, 13.3], [2.61, 7.66, 14.05], [0.0, 3.11, 14.05], [1.12, 6.76, 14.79], [2.56, 4.75, 14.95], [2.21, 0.12, 15.06], [4.1, 1.99, 15.1], [1.49, 2.7, 15.14], [4.82, 4.57, 15.19], [5.16, 9.04, 15.3], [3.73, 7.03, 15.45], [0.0, 6.13, 16.2], [2.61, 1.58, 16.2], [1.49, 5.23, 16.94], [0.05, 3.21, 17.1], [0.4, 7.68, 17.2], [3.73, 0.46, 17.25], [1.12, 1.17, 17.29], [3.0, 3.04, 17.34], [2.66, 7.51, 17.45], [4.1, 5.5, 17.6], [2.61, 4.6, 18.34], [0.0, 0.05, 18.34], [1.12, 3.7, 19.09], [2.56, 1.68, 19.24], [2.21, 6.15, 19.35], [4.1, 8.02, 19.4], [1.49, 8.73, 19.44], [4.82, 1.51, 19.49], [5.16, 5.98, 19.59], [3.73, 3.96, 19.75], [0.01, 3.07, 20.51], [2.61, 7.61, 20.48], [1.5, 2.17, 21.26], [0.04, 0.18, 21.42], [0.42, 4.64, 21.47], [3.72, 6.46, 21.54], [1.12, 7.21, 21.58], [2.99, 9.09, 21.62], [2.67, 4.4, 21.77], [4.12, 2.45, 21.95], [2.63, 1.53, 22.72], [0.02, 6.06, 22.53], [1.14, 0.64, 23.46], [2.57, 7.79, 23.52], [2.18, 3.07, 23.7], [4.13, 4.85, 23.74], [1.6, 5.64, 23.72], [4.81, 7.53, 23.66], [5.12, 2.75, 24.08], [3.81, 0.82, 24.01], [0.03, 9.03, 24.82], [2.56, 4.42, 24.84], [1.47, 7.96, 25.47], [0.05, 6.12, 25.31], [0.9, 4.08, 26.0], [3.17, 5.54, 26.2], [3.22, 2.41, 43.91], [1.49, 2.41, 41.66], [2.36, 3.92, 40.55], [3.23, 2.41, 39.26], [1.48, 2.41, 37.97], [2.35, 3.92, 36.87], [3.22, 2.41, 34.58], [2.35, 3.92, 32.28], [1.49, 2.4, 31.18], [3.23, 2.39, 29.87], [2.38, 3.89, 28.63], [1.47, 2.47, 27.44], [3.22, 5.44, 43.91], [1.49, 5.44, 41.66], [2.36, 6.95, 40.55], [3.23, 5.44, 39.26], [1.48, 5.44, 37.97], [2.35, 6.96, 36.87], [3.22, 5.44, 34.58], [2.35, 6.95, 32.28], [1.48, 5.44, 31.21], [3.23, 5.42, 29.95], [2.32, 6.98, 28.64], [1.56, 5.38, 27.64], [0.62, 3.92, 43.91], [4.1, 3.92, 41.66], [4.96, 5.44, 40.55], [0.62, 3.92, 39.26], [4.09, 3.92, 37.97], [4.96, 5.44, 36.87], [0.61, 3.92, 34.58], [4.96, 5.44, 32.28], [4.09, 3.91, 31.19], [0.61, 3.91, 29.91], [4.96, 5.44, 28.66], [4.15, 3.96, 27.5], [3.22, 8.47, 43.91], [1.49, 8.47, 41.66], [2.36, 0.89, 40.55], [3.23, 8.47, 39.26], [1.48, 8.47, 37.97], [2.35, 0.89, 36.87], [3.22, 8.47, 34.58], [2.35, 0.89, 32.28], [1.48, 8.48, 31.19], [3.2, 8.5, 29.88], [2.34, 0.89, 28.46], [1.38, 8.43, 27.38], [0.62, 6.95, 43.91], [4.1, 6.95, 41.66], [4.96, 8.47, 40.55], [0.62, 6.96, 39.26], [4.09, 6.96, 37.97], [4.96, 8.47, 36.87], [0.61, 6.95, 34.58], [4.96, 8.47, 32.28], [4.08, 6.96, 31.21], [0.6, 6.96, 29.92], [4.94, 8.49, 28.63], [4.02, 6.94, 27.66], [0.62, 0.89, 43.91], [4.1, 0.89, 41.66], [4.96, 2.41, 40.55], [0.62, 0.89, 39.26], [4.09, 0.89, 37.97], [4.96, 2.41, 36.87], [0.61, 0.89, 34.58], [4.96, 2.41, 32.28], [4.09, 0.9, 31.18], [0.62, 0.9, 29.86], [4.97, 2.4, 28.55], [4.13, 0.87, 27.46]], "largest_force_eV_per_A": 0.036}, "notes_on_the_results": {"warnings": ["GdAlO₃'s bare levels, and so the dipole, are those of its partly filled plane, and may be far from a real surface's. So may the line-up, where the crystals hardly bond."]}, "run_times": ["structure search with the learned potential PET-MAD and D3 (162 atoms): 433 s on 16 vCPUs (AMD EPYC).", "r²SCAN+rVV10 potentials and edges of a bulk crystal in our DFT code (20 atoms): 5 s on 16 vCPUs (AMD EPYC).", "HSE06 band edges of a bulk crystal in our DFT code (20 atoms): 28 s on 16 vCPUs (AMD EPYC).", "r²SCAN+rVV10 relaxation of a slab in our DFT code, 5 runs (90 to 162 atoms): 175 to 4,457 s each on 16 vCPUs (AMD EPYC).", "r²SCAN+rVV10 single point of a slab in our DFT code, 5 runs (90 to 162 atoms): 198 to 2,636 s each on 16 vCPUs (AMD EPYC, Intel Xeon).", "r²SCAN+rVV10 relaxation of a slab in our DFT code, 2 runs (72 atoms): 30 to 200 s each on 16 vCPUs (AMD EPYC).", "r²SCAN+rVV10 single point of a slab in our DFT code, 2 runs (72 atoms): 25 to 96 s each on 16 vCPUs (AMD EPYC, Intel Xeon)."]}